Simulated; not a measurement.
{"material": "P6/mmm CoSn(10-10) on I-42d AgGaSe₂(110)", "family": "metals on semiconductors and insulators", "design": {"substrate": "AgGaSe2", "film": "CoSn", "fit": 1}, "method": "One abrupt interface between two stoichiometric slabs in vacuum, at 0 K, with the film strained to the substrate. Indices are on the axes of each space group's standard setting. Each crystal was relaxed beforehand in r²SCAN+rVV10 in VASP. The learned potential PET-MAD ranked its faces and endings, and with D3 chose the arrangement, and but for magnetic metals and some other magnets set the film's thinning and inner displacements and each slab's far face, which DFT holds as they are. r²SCAN+rVV10 in our DFT code (PAW, 480 eV, dipole correction) relaxed up to 6 Å on each side of the interface, and the same atoms of each slab alone, for up to three pairs of endings. The values are those of the pair with the highest work of separation less the cost of its two cuts, which is the potential's less what the bare slabs gain in DFT. Band edges are those of the unstrained bulk crystals in HSE06, plus any spin–orbit shift from r²SCAN in VASP, lined up by the atoms' potentials in each slab's middle, and followed to the interface along any field there.", "check_against_measurements": {"summary": "The barriers were compared with published measurements on 249 pairs, whatever face was measured and with a pair's two barriers related by its measured gap, and were 0.45 eV off for electrons and 0.53 for holes (root mean square), with the largest misses on wide gaps. Their differences between two substrates under one metal beat predicting none, though for electrons only narrowly without the gaps of over 5 eV, but those between two metals on one substrate didn't: they were 0.44 eV off against 0.38, though 70% of those measured at 0.2 eV or more had the right sign. The works were compared with those of 62 pairs, mostly from liquid drops on ceramics or glass and then raised by 28% (the median by which the solid metals' calculated surface energies exceed their liquids' measured surface tensions), and were 0.76 J/m² too high on average, most of all on nitrides, SiC and diamond, and their differences were worse than predicting none (1.04 against 0.54 J/m²). The dipole is unchecked. Where two metals' barriers were calculated to differ by 0.65 eV or more, the measured difference was typically a third of that, so a ranking of metals is the calculation's, and may not hold in real contacts. The 25 electron barriers that were calculated at 0.6 eV or less, with 1.5 eV or more for holes, were 0.5 eV too low on average. About a fifth of the library was added after this comparison: most of its magnets, ordered alloys and semimetals, every crystal of over 24 atoms, and those with Pr, Nd or a noble gas. Eleven electron barriers with those metals, seven of them Cr's, were then 0.77 eV off, or 0.43 without Cr on BN, which was 2.2 eV too low. Three more were stopped unfinished.", "properties": {"electron barrier": {"bar": "missed, with an error in a change of substrate of 0.63 eV, against a bar of 0.40 and 1.31 for predicting no change", "least_change_taken_as_resolved": "0.65 eV"}, "hole barrier": {"bar": "missed, with an error in a change of substrate of 0.80 eV, against a bar of 0.40 and 1.71 for predicting no change", "least_change_taken_as_resolved": "0.8 eV"}}, "failed": {"a barrier's change between two metals on one substrate": "an error of 0.44 eV, against a bar of 0.40 and 0.38 for predicting no change", "work of separation": "an error in a change of 1.04 J/m², against a bar of 0.45 and 0.54 for predicting no change"}}, "known_limit": "Against measurements of liquid metals on crystals with a gap, this method's works of separation did worse than predicting no change. They are those of ideal, clean faces, and can be many times the measured ones, above all on diamond, SiC and nitrides. Our DFT code often warns that a k-mesh, which is shifted off Γ, lacks the crystal's symmetry. For 107 bulk crystals with that warning, the HSE06 gaps were within 0.1 eV of VASP's. Its effect on the slabs is untested.", "warnings": ["CoSn is taken to have no magnetic order, and so has no spin here, whether or not r²SCAN would give it a moment.", "Nothing tests how far the two crystals would react in time, or whether this interface could be grown. Other faces, endings or oxygen contents can give very different values."], "substrate": {"formula": "AgGaSe2", "space_group": "I-42d", "lattice_lengths_A": [5.982, 5.982, 10.955], "face": "(110)", "cells_in_the_ending": 1, "outer_planes_before_relaxing": "AgGaSe₂, AgGaSe₂ at 2.2 Å", "on_the_relaxed_bare_face": "each element's outermost atom lies at a depth of 0.0 Å for Se, 1.1 Å for Ag and 1.1 Å for Ga", "hse06_gap_eV": 1.39, "r2scan_rvv10_gap_without_spin_orbit_coupling_eV": 0.83, "spin_orbit_coupling_included": true, "bare_ionisation_energy_eV": 5.96, "bare_electron_affinity_eV": 4.57}, "film": {"formula": "CoSn", "space_group": "P6/mmm", "lattice_lengths_A": [5.231, 5.231, 4.174], "face": "(10-10)", "cells_in_the_ending": 1, "outer_planes_before_relaxing": "CoSn, Sn at 1.5 Å, Co₂ at 2.3 Å", "on_the_relaxed_bare_face": "each element's outermost atom lies at a depth of 0.0 Å for Sn and 0.0 Å for Co", "note": "The lattice lengths are the unstrained crystal's, and the bare levels the strained film's.", "bare_work_function_eV": 4.34}, "fit": "2 cells of CoSn(10-10) on 1 of AgGaSe₂(110), with [1-21-3] along [1-11], in 46.3 Å² and 80 atoms; the film is strained by +4.7% and +1.3% in the plane and −1.9% along its normal", "values": {"electron_barrier_eV": 0.35, "hole_barrier_eV": 1.04, "work_of_separation_J_per_m2": 1.62, "shortest_distance_across_A": 2.3, "interface_dipole_eV": -0.59}, "standard_errors": {}, "definitions": {"electron_barrier_eV": "The substrate's conduction edge less the Fermi level.", "hole_barrier_eV": "The Fermi level less the substrate's valence edge.", "work_of_separation_J_per_m2": "The energy to part the interface into two relaxed slabs, with the film still strained.", "shortest_distance_across_A": "The shortest distance between an atom of the substrate and one of the film.", "interface_dipole_eV": "How far joining raises the film's levels against the substrate's, from where a common vacuum level puts them."}, "search": ["the learned potential PET-MAD, with D3's dispersion, relaxed 32 placings of 2 pairs of endings, and has a work of separation of 1.66 J/m² for this one", "AgGaSe₂ ends, before relaxing and in one cell of its face, in AgGaSe₂, AgGaSe₂ at 2.2 Å", "CoSn ends, before relaxing and in one cell of its face, in CoSn, Sn at 1.5 Å, Co₂ at 2.3 Å"], "other_endings": ["in the same DFT with CoSn ending in Sn, Co₂ at 0.8 Å, Sn at 1.5 Å, which ranks 0.54 J/m² behind: electron barrier 0.79 eV, hole barrier 0.60 eV, dipole −0.97 eV and work of separation 1.07 J/m², with a bare work function of 4.39 eV for CoSn and Co–Ga nearest across (its joined cell's furthest atom, of Ga, moved 0.53 Å)"], "bonding": "shortest distance across 2.30 Å (Co–Ga, the film's atom first); contacts within 1.17 times their covalent radii and 0.7 Å of both atoms' shortest: Co–Ga 2.2 per nm² at 2.30 Å, Co–Se 4.3 per nm² at 2.33–2.39 Å, Co–Ag 4.3 per nm² at 2.69–2.79 Å, Sn–Se 2.2 per nm² at 2.71 Å, Sn–Ag 6.5 per nm² at 2.82–3.04 Å", "structure": {"cell_A": [[6.92, 0.0, 0.0], [-1.75, 6.695, 0.0], [0.0, 0.0, 50.4]], "symbols": "Se Ag Ga Se Se Ag Ga Se Se Ag Ga Se Se Ag Ga Se Se Ag Ga Se Se Ag Ga Se Se Ag Ga Se Se Ag Ga Se Se Ag Ga Se Se Ag Ga Se Se Ag Ga Se Sn Co Co Sn Co Sn Sn Co Co Sn Co Sn Sn Co Co Sn Co Sn Sn Co Co Sn Co Sn Sn Co Co Sn Co Sn Sn Co Co Sn Co Sn", "substrate_atoms": 44, "positions_from_the_learned_potential_A": [[2.89, 6.03, 7.56], [2.32, 3.78, 8.67], [6.45, 0.19, 8.68], [0.0, 2.49, 8.22], [-0.65, 5.83, 10.13], [2.0, 6.54, 9.98], [6.02, 3.42, 10.24], [3.77, 2.53, 10.43], [0.27, 2.64, 12.22], [6.9, 0.01, 12.37], [2.58, 3.34, 12.36], [2.69, 5.75, 12.45], [3.59, 2.41, 14.34], [6.05, 3.35, 14.47], [3.46, 0.0, 14.47], [-0.59, 5.96, 14.6], [2.87, 5.96, 16.45], [2.58, 3.35, 16.58], [6.92, 0.0, 16.58], [0.13, 2.41, 16.71], [-0.75, 5.76, 18.57], [3.46, 0.0, 18.7], [6.05, 3.35, 18.7], [3.75, 2.61, 18.83], [0.29, 2.61, 20.68], [6.92, 0.0, 20.81], [2.58, 3.35, 20.81], [2.71, 5.76, 20.94], [3.59, 2.41, 22.8], [6.05, 3.35, 22.93], [3.46, 0.0, 22.93], [-0.59, 5.96, 23.06], [2.89, 5.91, 24.88], [2.63, 3.25, 25.09], [6.92, 0.01, 25.06], [0.15, 2.42, 25.14], [-0.78, 5.81, 27.12], [3.3, 0.27, 26.81], [-0.79, 3.39, 27.14], [3.85, 2.77, 27.35], [0.67, 2.34, 28.8], [5.25, 6.15, 29.65], [2.68, 3.66, 29.28], [2.5, 6.28, 29.27], [-0.42, 5.17, 42.84], [1.89, 6.05, 42.01], [4.19, 4.28, 42.02], [1.75, 3.49, 41.59], [3.04, 5.17, 39.98], [5.21, 3.49, 39.87], [1.75, 3.49, 38.47], [4.13, 4.33, 37.72], [1.96, 6.0, 37.72], [3.92, 1.82, 37.01], [5.21, 3.49, 35.51], [3.01, 5.18, 35.5], [-0.43, 5.18, 34.0], [1.94, 5.99, 33.2], [4.11, 4.36, 33.37], [1.76, 3.5, 32.43], [3.28, 4.94, 31.08], [2.37, 0.07, 31.13], [3.92, 1.82, 42.84], [-0.69, 2.71, 42.01], [1.6, 0.93, 42.02], [6.08, 0.14, 41.59], [0.45, 1.82, 39.98], [2.62, 0.15, 39.87], [6.09, 0.14, 38.47], [1.54, 0.98, 37.72], [-0.62, 2.66, 37.72], [-0.42, 5.16, 37.01], [2.62, 0.15, 35.49], [0.45, 1.83, 35.53], [3.9, 1.82, 33.98], [-0.6, 2.64, 33.33], [1.49, 1.06, 33.33], [6.04, 0.17, 32.48], [0.36, 1.88, 31.04], [5.32, 3.54, 31.15]], "relaxed_positions_A": [[2.89, 6.03, 7.56], [2.32, 3.78, 8.67], [6.45, 0.19, 8.68], [0.0, 2.49, 8.22], [-0.65, 5.83, 10.13], [2.0, 6.54, 9.98], [6.02, 3.42, 10.24], [3.77, 2.53, 10.43], [0.27, 2.64, 12.22], [6.9, 0.01, 12.37], [2.58, 3.34, 12.36], [2.69, 5.75, 12.45], [3.59, 2.41, 14.34], [6.05, 3.35, 14.47], [3.46, 0.0, 14.47], [-0.59, 5.96, 14.6], [2.87, 5.96, 16.45], [2.58, 3.35, 16.58], [6.92, 0.0, 16.58], [0.13, 2.41, 16.71], [-0.75, 5.76, 18.57], [3.46, 0.0, 18.7], [6.05, 3.35, 18.7], [3.75, 2.61, 18.83], [0.29, 2.61, 20.68], [6.92, 0.0, 20.81], [2.58, 3.35, 20.81], [2.71, 5.76, 20.94], [3.59, 2.41, 22.8], [6.05, 3.35, 22.93], [3.46, 0.0, 22.93], [-0.59, 5.96, 23.06], [2.9, 5.89, 24.86], [2.62, 3.22, 25.11], [6.92, 0.02, 25.06], [0.12, 2.43, 25.14], [-0.78, 5.82, 27.11], [3.32, 0.25, 26.79], [-0.83, 3.4, 27.15], [3.82, 2.75, 27.38], [0.63, 2.33, 28.78], [5.26, 6.13, 29.69], [2.62, 3.63, 29.33], [2.49, 6.21, 29.26], [-0.4, 5.16, 42.83], [1.91, 6.05, 42.01], [4.21, 4.27, 42.01], [1.77, 3.49, 41.59], [3.06, 5.16, 39.97], [5.23, 3.49, 39.87], [1.77, 3.48, 38.47], [4.15, 4.32, 37.71], [1.98, 6.0, 37.72], [3.94, 1.81, 37.0], [5.23, 3.48, 35.51], [3.04, 5.18, 35.5], [-0.42, 5.18, 33.98], [1.94, 6.0, 33.18], [4.12, 4.35, 33.37], [1.77, 3.49, 32.45], [3.32, 4.92, 31.1], [2.41, 0.14, 31.15], [3.94, 1.81, 42.83], [-0.67, 2.7, 42.01], [1.62, 0.93, 42.01], [6.11, 0.14, 41.59], [0.48, 1.81, 39.97], [2.64, 0.14, 39.87], [6.11, 0.14, 38.47], [1.56, 0.98, 37.71], [-0.6, 2.65, 37.72], [-0.4, 5.16, 37.0], [2.66, 0.13, 35.49], [0.46, 1.83, 35.54], [3.92, 1.82, 33.97], [-0.59, 2.65, 33.33], [1.5, 1.05, 33.37], [6.07, 0.16, 32.49], [0.42, 1.86, 31.05], [5.36, 3.5, 31.16]], "largest_force_eV_per_A": 0.014}, "run_times": ["structure search with the learned potential PET-MAD and D3 (80 atoms): 249 s on 16 vCPUs (AMD EPYC).", "r²SCAN+rVV10 potentials and edges of a bulk crystal in our DFT code (8 atoms): 7 s on 16 vCPUs (Intel Xeon).", "HSE06 band edges of a bulk crystal in our DFT code (8 atoms): 15 s on 16 vCPUs (AMD EPYC).", "r²SCAN+rVV10 relaxation of a slab in our DFT code, 6 runs (36 to 80 atoms): 69 to 2,517 s each on 16 vCPUs (AMD EPYC, Intel Xeon).", "r²SCAN+rVV10 single point of a slab in our DFT code, 5 runs (36 to 80 atoms): 35 to 430 s each on 16 vCPUs (AMD EPYC)."]}